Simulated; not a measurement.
{"series": "Ag in place of Mo at the dislocations of Mo", "what_changes": "the dislocation", "about": "These values are gathered from the members' own records, and the series may have further members that aren't given here. A pair of members is compared in the methods that have both. The methods disagree on it if two put it in opposite orders, each by more than any stated margin, and it's otherwise too close to tell if one is within that margin. Signs are counted likewise. A percentage is null where the mean size is within the margin. Agreement between methods doesn't show that they're right.", "quantities": [{"quantity": "the binding energy at the best place found, in eV (positive for attraction)", "methods_and_checks": ["Plane-wave PAW DFT, on periodic arrays of dislocations 1 to 4 nm apart. PBEsol relaxed the structures, or RPBE those of Fe, Co and Ni, and the other methods are single points. This kind of calculation narrowly missed its check against measurements. r²SCAN gave 9 of 13 bindings within a factor of 1.5 (median error 18%), while H in Al, N in Fe, O in Ta and Ag in Al were 36 to 70% too weak. Differences between like cases had 13 of 16 signs right, but a median error of 53%, where 50% was allowed. That covers only the hosts Al, Fe, Ni, Cu, Ag, Ta and W."], "members": [{"member": "1/2⟨111⟩ edge dislocation", "PBEsol": 0.96, "r²SCAN": 1.02, "RPBE": 1.01}, {"member": "1/2⟨111⟩ screw dislocation", "PBEsol": 0.87, "r²SCAN": 0.93, "RPBE": 0.86}, {"member": "1/2⟨111⟩ 71° mixed dislocation", "PBEsol": 0.86, "r²SCAN": 0.95, "RPBE": 0.91}, {"member": "⟨100⟩ edge dislocation", "PBEsol": 1.31, "r²SCAN": 1.37, "RPBE": 1.34}], "agreement": {"margin": 0.03, "all methods": {"on_each_member's_sign": {"agree": 4, "disagree": 0}, "on_each_pair's_order": {"agree": 5, "disagree": 0, "too_close_to_tell": 1}}, "r²SCAN against PBEsol": {"on_each_member's_sign": {"agree": 4, "disagree": 0}, "on_each_pair's_order": {"agree": 5, "disagree": 0, "too_close_to_tell": 1}, "mean_difference": 0.0675, "mean_absolute_difference_as_percent_of_the_mean_size": 6.8, "mean_absolute_difference_in_changes_between_members_as_percent_of_their_mean_size": 6.2}, "RPBE against PBEsol": {"on_each_member's_sign": {"agree": 4, "disagree": 0}, "on_each_pair's_order": {"agree": 5, "disagree": 0, "too_close_to_tell": 1}, "mean_difference": 0.03, "mean_absolute_difference_as_percent_of_the_mean_size": 3.5, "mean_absolute_difference_in_changes_between_members_as_percent_of_their_mean_size": 13.9}}}]}